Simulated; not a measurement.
{"series": "Thermal ALD from TiI4 and Al(CH3)3 and then H2", "what_changes": "the film or its face", "about": "These values are gathered from the members' own records, and the series may have further members that aren't given here. A pair of members is compared in the methods that have both. The methods disagree on it if two put it in opposite orders, each by more than any stated margin, and it's otherwise too close to tell if one is within that margin. Signs are counted likewise. A percentage is null where the mean size is within the margin. Agreement between methods doesn't show that they're right.", "quantities": [{"quantity": "the width of the film's window of self-limited growth up to 400 °C, in K (25 for each temperature in it)", "methods_and_checks": ["Our own mean-field simulations of thermal ALD on one face of the film, every 25 °C from 50 to 650 °C, with rate constants from plane-wave DFT: rev-vdW-DF2's structures and vibrations, and each functional's single points. Doses are 10 Pa of the precursor for 2 s and 100 Pa of each co-reactant for 10 s. optB88-vdW is close kin to rev-vdW-DF2, and RPBE has no dispersion, which can give a molecule a false barrier to landing. The model has only the film's own surface and buries free carbon only where a quantity says so, so it can miss the decomposition that ends a real window. It assumes that by-products never return, so that an uphill cycle can run, that a dose of Si or B limits itself, and that just one layer of a compound film can react in a cycle, and mixes freely. It also assumes that H and a co-reactant's own species don't crowd the precursor's, though in DFT's layers they do. Many windows rest on that, so a note gives rev-vdW-DF2's value with shared crowding where it differs. Each cycle has its own list of steps, whose choice can change a carbon-bearing precursor's growth hundreds of times, and decide whether there is any. A full layer can jam, since a step's products need their whole size in it, which can give a false lack of growth. Growth can be very sensitive to those sizes: making one residue 7% smaller cut one cycle's a hundredfold, and giving fragments that differ only in H their own sizes, in place of one, moved some onsets by over 200 K, in several functionals alike. Growth counts as the film's where it's near its composition, the precursor doesn't go on depositing with its residues, and no one foreign solid stays favoured, with over one atom a nm² of its foreign elements on the face, through all the doses (in unlimited growth, the precursor's) of the last cycle, or of most of the last ones where they swing. One usually is after some dose, so a real film may be impure. Growth doesn't count as self-limited where a longer dose of the precursor, or of a co-reactant with Al or Zn, was found to raise the deposit steeply, to several layers. All four functionals put every checked deposition from a halide, a carbonyl or RuO4 too far uphill, by about half of its enthalpy's mean size, so a lack of growth, or etching, may be false even where they agree. This model missed our pass mark against published processes (70% of each outcome right, and temperatures within 50 K, better than guessing their median and 75% in order). So did an earlier version, whose cases guided its changes. It ran at its own doses, on flat faces, and is fitted to no case, but wasn't built blind to any. Growth counted, self-limited or not, at any temperature that the paper tried, unless one foreign solid stayed favoured. The figures are rev-vdW-DF2's. Its new cases are too few for a pass. Of 6 processes that grew the metal, it grew it in 3, but all of those are just old cases with one more dose. In 6 that grew an oxide or a nitride, it grew no metal, but nothing else either. For 7 precursors, its temperatures of decomposition were a mean 219 K from the published ones (42% of the absolute temperature; +162 K with its sign), or 120 K (23%; +40 K) if their carbon can become graphite, against 85 K for guessing their median. Many of the published ones are only upper bounds, and one is disputed. On the old cases, which are no test of the changes, it grew the metal in 19 of the 24 that did (RPBE in 4, and rev-vdW-DF2 in 2 if every adsorbate crowds every other), and wrongly in 3 of the 11 that didn't. It was off by 78 K (16%; +58 K) in 18 lowest reported temperatures of growth, against 47 K for guessing, and by 267 K (50%; +255 K) in 8 of decomposition, or 126 K (24%; +37 K) with graphite, against 86 K. Temperatures outside 50 to 650 °C count as those ends, and without graphite 9 of the 15 precursors didn't decompose below 650 °C. Most of the processes that grew the metal burn the ligands of Ru, Rh or Ir, and none confirms the model's growth from a chloride, or of a silicide or an aluminide. The model also missed our pass mark on published processes for Co, Cu, Ni, Pt, W and four nitrides, with no silicide or aluminide among them. They were listed beforehand, but the model was then changed after runs on closely related cycles, and a few weren't calculated. In rev-vdW-DF2 it grew the metal in 13 of 15 that did (7 if every adsorbate crowds every other, and 4 in RPBE), though two of those were only a Cu precursor's own decomposition. The count stayed at 13 until more of nitrogen's steps were added, which made it 14, but that came after these results had been seen, so the gain is no test. It grew the metal in just 2 of 12 more that had been set aside as poorer tests. It grew a conducting nitride in 2 of 10 that did, and only from 450 °C. Of 28 that gave an oxide, another nitride or nothing, it wrongly grew the conductor in 11 (4 with that crowding), and nothing in 14. With O₂ or O₃ as the only co-reactant, all 12 processes of Co, Cu, Ni and W really gave oxides, but it gave the metal in 7. It was off by a mean 122 K (23% of the absolute temperature; +89 K with its sign) in 11 lowest reported temperatures of growth, most of all on the nitrides, against 79 K for guessing their median. In 11 temperatures of decomposition, many only bounds and none on Cu or Ni, it was off by 264 K (51%; +264 K), or 135 K (26%; +84 K) with graphite, against 66 K. Those figures count as 650 °C the 2 that didn't grow below that, and the 7 that didn't decompose (1 with graphite)."], "members": [{"member": "Al₃Ti(110)", "note": "TiI3 (which is assumed to be as volatile as TiBr3) leaves as fast as its vapour pressure in the model allows at 200 to 275 °C in r²SCAN+rVV10; 200 to 225 °C in optB88-vdW. That rate is an upper bound, and the pressure can be several powers of ten off, so any etching, onset or end of growth there is unsure. In rev-vdW-DF2 at 275 to 400 °C a dose converts or removes nearly all of the main solid in the one layer within reach, so with a deeper reach it might go on. Near or below the simulated amounts of C*, DFT's layers rebuild the face or react, so their saturation is unsure, and a real face may go on reacting.", "rev-vdW-DF2": 0.0, "r²SCAN+rVV10": 0.0, "optB88-vdW": 0.0, "RPBE": 0.0}, {"member": "γ-TiAl(110)", "note": "TiI3 (which is assumed to be as volatile as TiBr3) leaves as fast as its vapour pressure in the model allows at 200 to 225 °C in r²SCAN+rVV10; 200 to 225 °C in optB88-vdW. That rate is an upper bound, and the pressure can be several powers of ten off, so any etching, onset or end of growth there is unsure. Near or below the simulated amounts of C*, DFT's layers rebuild the face or react, so their saturation is unsure, and a real face may go on reacting.", "rev-vdW-DF2": 0.0, "r²SCAN+rVV10": 0.0, "optB88-vdW": 0.0, "RPBE": 0.0}], "agreement": {"margin": 25.0, "all methods but RPBE": {"on_each_member's_sign": {"agree": 0, "disagree": 0, "too_close_to_tell": 2}, "on_each_pair's_order": {"agree": 0, "disagree": 0, "too_close_to_tell": 1}}, "all methods": {"on_each_member's_sign": {"agree": 0, "disagree": 0, "too_close_to_tell": 2}, "on_each_pair's_order": {"agree": 0, "disagree": 0, "too_close_to_tell": 1}}, "r²SCAN+rVV10 against rev-vdW-DF2": {"on_each_member's_sign": {"agree": 0, "disagree": 0, "too_close_to_tell": 2}, "on_each_pair's_order": {"agree": 0, "disagree": 0, "too_close_to_tell": 1}, "mean_difference": 0.0, "mean_absolute_difference_as_percent_of_the_mean_size": null, "mean_absolute_difference_in_changes_between_members_as_percent_of_their_mean_size": null}, "optB88-vdW against rev-vdW-DF2": {"on_each_member's_sign": {"agree": 0, "disagree": 0, "too_close_to_tell": 2}, "on_each_pair's_order": {"agree": 0, "disagree": 0, "too_close_to_tell": 1}, "mean_difference": 0.0, "mean_absolute_difference_as_percent_of_the_mean_size": null, "mean_absolute_difference_in_changes_between_members_as_percent_of_their_mean_size": null}, "RPBE against rev-vdW-DF2": {"on_each_member's_sign": {"agree": 0, "disagree": 0, "too_close_to_tell": 2}, "on_each_pair's_order": {"agree": 0, "disagree": 0, "too_close_to_tell": 1}, "mean_difference": 0.0, "mean_absolute_difference_as_percent_of_the_mean_size": null, "mean_absolute_difference_in_changes_between_members_as_percent_of_their_mean_size": null}}}]}